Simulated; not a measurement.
{"formula": "GdThB8", "space_group": "Cmmm", "property": "Bader charges", "method": {"name": "r²SCAN, with Bader's analysis of the density", "program": "our DFT code", "known_error": "In our tests on over 100 crystals, our DFT code's and VASP's mean charges of an element differed by 0.01 e in the median, and by about 0.3 e at most, in perchlorates, where our DFT code's match a calculation with all the electrons."}, "notes": ["Sites are numbered by element in the order of the structure's list, and are given only where an element's atoms differ by 0.05 e or more.", "A Bader charge is not an oxidation state: in a salt it's usually smaller, and in an alloy it also counts how the atoms share the space.", "Our own script averages the atoms' charges, and gives any maximum of the density on a bond between two like atoms of a non-metal or metalloid to those atoms.", "Electrons between the atoms, as in an electride, count as an atom's unless the density has a maximum there.", "The values leave out spin–orbit coupling.", "The remaining notes are on the crystal's structure and ground state.", "r²SCAN can choose the wrong magnetic order in a metal."], "values": {"mean_charges_e": {"Gd": 1.63, "Th": 1.92, "B": -0.44}, "charges_of_unlike_sites_e": {"B1": -0.34, "B2": -0.39, "B3": -0.46, "B4": -0.47, "B5": -0.48}, "mean_basin_volumes_Å3": {"Gd": 15.8, "Th": 19.5, "B": 8.8}}, "structure": {"cell": {"a": 10.092, "b": 10.264, "c": 4.089}, "sites": [["Gd", "4i", 0, 0.1819, 0], ["Th", "4g", 0.3142, 0, 0], ["B", "4h", 0.0892, 0, 0.5], ["B", "4j", 0, 0.4119, 0.5], ["B", "8m", 0.25, 0.25, 0.2022], ["B", "8q", 0.1427, 0.3175, 0.5], ["B", "8q", 0.1811, 0.1437, 0.5]], "relaxed_in": "r²SCAN", "starting_structure": "a guess, made by putting other elements into another crystal's structure, and relaxing or resizing it with learned potentials"}, "ground_state": {"method": "r²SCAN", "program": "our DFT code", "energy_above_hull_meV_per_atom": 2, "magnetic_order": "antiferromagnetic"}, "run_times": {"this_property": ["Our DFT code, r²SCAN single point with Bader charges (40 atoms, 216 k-points, spin-polarised): 73 s on 16 vCPUs (Intel Xeon)."]}}